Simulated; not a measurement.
{"series": "Core-level shifts of Ga in wurtzite ZnO", "what_changes": "its site, its partner and the charge", "about": "These values are gathered from the members' own records, and the series may have further members that aren't given here. A pair of members is compared in the methods that have both. The methods disagree on it if two put it in opposite orders, each by more than any stated margin, and it's otherwise too close to tell if one is within that margin. Signs are counted likewise. A percentage is null where the mean size is within the margin. Agreement between methods doesn't show that they're right.", "quantities": [{"quantity": "its Ga 2p shift, against the line of Ga_Zn(+1) in the same crystal, in eV", "methods_and_checks": ["Each is a ΔSCF shift in VASP, with a whole core hole, on r²SCAN's structure in a cell of 140 sites, and is positive for a higher binding energy. A small v is a vacancy. This method missed its lab check: r²SCAN's shifts of hosts' atoms were a mean 56% off those measured for the same bonds at surfaces, at interfaces and in films, mostly too large at charged defects and too small at neutral ones, and its shifts of guests were 89% off. That of Si–H in silicon had the wrong sign, and no metal's line was checked."], "members": [{"member": "Ag_Zn–Ga_Zn(0)", "note": "The Ga has 4 O at 1.82 to 1.88 Å.", "r²SCAN": -0.54, "HSE06": -0.56, "PBEsol": -0.52}, {"member": "Cu_Zn–Ga_Zn(0)", "note": "The Ga has 4 O at 1.83 to 1.89 Å.", "r²SCAN": -0.6, "HSE06": -0.63, "PBEsol": -0.56}, {"member": "Ga_Zn–Li_Zn(0)", "note": "The Ga has 4 O at 1.84 to 1.89 Å.", "r²SCAN": -0.52, "HSE06": -0.54, "PBEsol": -0.49}, {"member": "Ga_Zn–Mg_Zn(+1)", "note": "The Ga has 4 O at 1.87 to 1.88 Å.", "r²SCAN": 0.02, "HSE06": 0.01, "PBEsol": 0.01}, {"member": "Ga_Zn–N_O(0)", "note": "The Ga has 1 N at 1.84 Å and 3 O at 1.90 to 1.91 Å.", "r²SCAN": -1.08, "HSE06": -1.15, "PBEsol": -0.99}, {"member": "Ga_Zn–Na_Zn(0)", "note": "The Ga has 4 O at 1.83 to 1.88 Å.", "r²SCAN": -0.51, "HSE06": -0.53, "PBEsol": -0.49}, {"member": "Ga_Zn–Sn_Zn(+1)", "note": "The Ga has 4 O at 1.84 to 1.87 Å.", "r²SCAN": -0.16, "HSE06": -0.22, "PBEsol": -0.1}, {"member": "Ga_Zn–v_Zn(-1)", "note": "The Ga has 4 O at 1.81 to 1.89 Å.", "r²SCAN": -0.99, "HSE06": -1.02, "PBEsol": -0.95}], "agreement": {"margin": 0.1, "all methods": {"on_each_member's_sign": {"agree": 6, "disagree": 0, "too_close_to_tell": 2}, "on_each_pair's_order": {"agree": 21, "disagree": 0, "too_close_to_tell": 7}}, "HSE06 against r²SCAN": {"on_each_member's_sign": {"agree": 7, "disagree": 0, "too_close_to_tell": 1}, "on_each_pair's_order": {"agree": 21, "disagree": 0, "too_close_to_tell": 7}, "mean_difference": -0.0325, "mean_absolute_difference_as_percent_of_the_mean_size": 5.9, "mean_absolute_difference_in_changes_between_members_as_percent_of_their_mean_size": 5.4}, "PBEsol against r²SCAN": {"on_each_member's_sign": {"agree": 6, "disagree": 0, "too_close_to_tell": 2}, "on_each_pair's_order": {"agree": 21, "disagree": 0, "too_close_to_tell": 7}, "mean_difference": 0.0363, "mean_absolute_difference_as_percent_of_the_mean_size": 7.0, "mean_absolute_difference_in_changes_between_members_as_percent_of_their_mean_size": 8.0}}}]}